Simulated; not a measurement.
{"property": "nucleation of a metal on a surface: a small cluster, flat against heaped", "metal": "Ru", "atoms": 2, "substrate": "β-Si₃N₄(10-10) with 4.5 NH₂ and 4.5 NH per nm²", "series": ["Ru clusters on β-Si₃N₄(10-10) with 4.5 NH₂ and 4.5 NH per nm², by the number of atoms", "Clusters of 2 atoms on β-Si₃N₄(10-10) with 4.5 NH₂ and 4.5 NH per nm², by the metal", "Clusters of 2 Ru atoms, by the substrate"], "slab": "The slab was cut from the bulk crystal, with six planes of Si. Its lowest layers are held at the bulk's places, and their cut bonds are capped with H. Its top was annealed with the learned potential PET-MAD-S 1.6, and r²SCAN+rVV10 then chose among several forms. Its cell has 120 atoms.", "method": "Plane-wave PAW DFT, with a dipole correction, a 2×2 k-mesh and 0.03 eV of Gaussian smearing, from which the energies are extrapolated to none. r²SCAN+rVV10 (cutoff 510 eV) chose the structures. PBEsol (510 eV) and rev-vdW-DF2 (510 eV) relaxed those again wherever they give a value, with no wider search. All are on r²SCAN+rVV10's lattice. HSE06+D3(BJ) (510 eV) gives single points on r²SCAN+rVV10's structures. In the DFT code each final energy had a search for lower electronic states with collinear spins, which doesn't try every magnetic order. There is no spin–orbit, zero-point or thermal term, and no vibrations were calculated. The free atom is in each method's lowest state, which needn't be the real atom's.", "search": "The learned potentials PET-MAD-S v1.6.0 and PET-OMat-S v1.0.0 (with D3) and a third one relaxed 406 random, grown and altered starts, some of them as deep as the lone adatom, and any that split or came within 4.3 Å of its periodic image was dropped. r²SCAN+rVV10 at 450 eV on a 1×1 k-mesh shifted off Γ began to relax 31 of their low structures, and went on with 12, of which 6 had the full settings. A potential also chose some of the relaxations' steps, but every structure here ends on DFT's own forces (at most 0.06 eV/Å, or 0.08 in the other relaxed methods).", "definitions": "A cluster is heaped if an atom sits on top of others, or stands over 1.2 Å above one and clearly further from the slab, so an upright one counts. Any other is called flat, and can be tilted, puckered or even three-dimensional. Either may be a saddle. One under which a bond of the slab has parted counts apart, as reacted. Reactions, alloying and defects weren't searched for. But for their difference, the energies are of the lower of flat and heaped, and a positive binding is a gain.", "known_errors": "This method missed our own marks against measurements. In r²SCAN+rVV10, dimers' binding on metals had a median error of 47% (0.09 eV; always guessing the measured median gives 34%), too strong in 6 of 14, with the right sign in 10 of 11 changes over 0.1 eV. Lone atoms' binding, nearly all on metals, had a median error of 26% (0.53 eV; always guessing the measured median gives 15%), too strong in 21 of 26, with the right sign in 48 of 62 changes over 0.1 eV. Whether the flat cluster of six is the lower gave the observed wetting in 50 of 59 pairs, and wrongly said 'wets' in 9 and 'does not wet' in 0, while guessing that metals alone are wetted gets 50. No nitride, silica or passivated face was among these. A search of twice the effort from another seed, on 25 random pairs of this sort, ended over 0.1 eV lower for 8 of 129 structures and as much higher for 1 (by at most 1.2 eV, or 11% of that one's binding against free atoms). It found 6 forms that the first hadn't, and missed 3. With a denser mesh (and a metal one layer thicker) or a wider sheet, the binding per atom of 12 clusters of four against free atoms moved by at most 0.09 eV (2%). Heaped less flat moved by at most 0.11 eV (10% of its mean size), but for one case whose new search missed the lowest heap, by 2.0 eV.", "doubts": ["Some of these results are doubtful; see the notes after them."], "energies_eV": {"heaped less flat, for the whole cluster (positive if flat is lower)": {"r²SCAN+rVV10": -0.01, "PBEsol": 0.04, "rev-vdW-DF2": 0.05, "HSE06+D3(BJ)": -0.1}, "binding per atom, against lone adatoms": {"r²SCAN+rVV10": 1.11, "PBEsol": 0.44, "rev-vdW-DF2": 0.9, "HSE06+D3(BJ)": 0.89}, "binding of the last atom, against a lone adatom": {"r²SCAN+rVV10": 2.22, "PBEsol": 0.89, "rev-vdW-DF2": 1.8, "HSE06+D3(BJ)": 1.78}, "energy per atom over the bulk metal": {"r²SCAN+rVV10": 4.09, "PBEsol": 4.46, "rev-vdW-DF2": 4.13}, "binding per atom, against free atoms": {"r²SCAN+rVV10": 2.58, "PBEsol": 3.31, "rev-vdW-DF2": 3.03, "HSE06+D3(BJ)": 2.3}}, "agreement_on_the_sign": {"heaped less flat, for the whole cluster (positive if flat is lower)": "too close to tell, as a value is within 0.05 eV of zero", "binding per atom, against lone adatoms": "all 4 methods agree"}, "reacted_over_the_lowest_intact_in_r²SCAN+rVV10_eV": -1.14, "structures_in_r²SCAN+rVV10": {"surface_cell_ang": [[11.56, 0.0], [-1.57, 11.45]], "flat": {"shape": "a line", "raised_atoms": 0, "distances_between_neighbours_ang": [2.16], "each_atom's_nearest_in_the_slab_ang": ["H 2.81, H 3.00", "N 2.13, N 2.30"], "heights_over_the_clean_slab's_highest_atom_but_H_ang": [1.29, 0.6], "largest_move_of_a_slab_atom_but_H_ang": 0.22, "bader_charge_e": -0.13, "atoms'_Hirshfeld_moments_muB": [2.4, 1.5], "moment_of_the_cell_muB": 4.0, "highest_filled_and_lowest_empty_level_on_the_mesh_from_the_vacuum_eV": [-3.81, -2.38], "binding_within_the_cluster_lifted_off_and_frozen_eV": 2.81, "binding_of_that_frozen_cluster_to_the_slab_eV": 2.35, "distance_to_its_periodic_image_ang": 9.7, "atoms_from_its_middle_ang": ["Ru -0.20 -1.01 0.34", "Ru 0.20 1.01 -0.34"], "nearest_slab_atoms_ang": ["N 2.21 1.43 -0.92", "N 0.03 3.22 -0.93", "H 2.82 0.66 -0.62", "H 2.56 2.26 -0.45", "H 0.72 3.75 -0.40", "H -1.29 -0.69 -2.22", "H -0.88 3.60 -0.63", "H 0.58 -2.35 -2.22", "Si 2.35 1.58 -2.69", "N 1.30 0.41 -3.38", "Si 0.15 3.48 -2.67"]}, "heaped": {"shape": "a line", "raised_atoms": 1, "distances_between_neighbours_ang": [2.16], "each_atom's_nearest_in_the_slab_ang": ["N 2.15, N 2.32", "H 3.05, H 3.13, H 3.25, H 3.29"], "heights_over_the_clean_slab's_highest_atom_but_H_ang": [-0.54, 1.34], "largest_move_of_a_slab_atom_but_H_ang": 0.31, "bader_charge_e": -0.11, "atoms'_Hirshfeld_moments_muB": [1.5, 2.4], "moment_of_the_cell_muB": 4.0, "highest_filled_and_lowest_empty_level_on_the_mesh_from_the_vacuum_eV": [-3.96, -2.59], "binding_within_the_cluster_lifted_off_and_frozen_eV": 2.81, "binding_of_that_frozen_cluster_to_the_slab_eV": 2.36, "distance_to_its_periodic_image_ang": 10.9, "atoms_from_its_middle_ang": ["Ru -0.42 0.34 -0.94", "Ru 0.42 -0.34 0.94"], "nearest_slab_atoms_ang": ["N 0.60 -0.50 -2.63", "N -1.59 1.43 -2.62", "H 1.23 -1.12 -2.11", "H -2.28 1.93 -2.05", "H 1.37 2.34 -0.14", "H -2.13 -1.94 0.08", "N 1.08 2.30 -2.87", "Si 1.65 0.75 -3.32", "H 3.26 0.96 -0.08", "Si -0.54 2.67 -3.31", "Si -0.35 -1.57 -3.67"]}, "reacted": {"shape": "a line", "distances_between_neighbours_ang": [2.23], "each_atom's_nearest_in_the_slab_ang": ["H 1.88, N 1.98, N 2.14", "H 1.79, N 2.21, N 2.44, N 2.49"], "heights_over_the_clean_slab's_highest_atom_but_H_ang": [0.54, -0.62], "slab_bonds_parted": {"H–N": 1}, "largest_move_of_a_slab_atom_but_H_ang": 0.43, "bader_charge_e": 0.65, "atoms'_Hirshfeld_moments_muB": [0.6, 1.2], "moment_of_the_cell_muB": 2.0, "highest_filled_and_lowest_empty_level_on_the_mesh_from_the_vacuum_eV": [-3.0, -2.18], "distance_to_its_periodic_image_ang": 9.9, "atoms_from_its_middle_ang": ["Ru 0.23 0.93 0.58", "Ru -0.23 -0.93 -0.58"], "nearest_slab_atoms_ang": ["H 0.71 -0.85 0.95", "N 2.10 1.38 0.13", "N -0.22 2.96 0.08", "N -1.72 -0.76 -2.20", "N 1.03 0.10 -2.40", "N 0.49 -2.67 -2.20", "H 2.76 0.80 0.61", "H -2.42 -0.24 -1.67", "H 0.53 3.48 0.54", "H 0.93 -3.17 -1.43", "Si -0.62 0.46 -2.85", "H -1.11 3.34 0.42", "Si 2.07 1.30 -1.56", "Si 1.57 -1.48 -2.87", "Si -0.13 3.15 -1.68"]}}, "states_in_HSE06+D3(BJ)": {"flat": {"moment_of_the_cell_muB": 4.0, "highest_filled_and_lowest_empty_level_on_the_mesh_from_the_vacuum_eV": [-3.81, -1.89]}, "heaped": {"moment_of_the_cell_muB": 4.0, "highest_filled_and_lowest_empty_level_on_the_mesh_from_the_vacuum_eV": [-4.01, -2.08]}, "clean slab": {"band_edges_from_the_vacuum_on_a_2x2_mesh_through_Gamma_eV": [-5.44, -0.76]}, "D3's_part_of_heaped_less_flat_which_can_jump_with_coordination_eV": -0.19}, "lone_adatom": {"binding_against_the_free_atom_eV": {"r²SCAN+rVV10": 1.47, "PBEsol": 2.86, "rev-vdW-DF2": 2.13, "HSE06+D3(BJ)": 1.41}, "in_r²SCAN+rVV10": {"each_atom's_nearest_in_the_slab_ang": ["N 2.09, N 2.09, Si 2.30, Si 2.31, N 2.37, N 2.40"], "heights_over_the_clean_slab's_highest_atom_but_H_ang": [-0.51], "largest_move_of_a_slab_atom_but_H_ang": 0.25, "bader_charge_e": -0.2, "atoms'_Hirshfeld_moments_muB": [0.0], "moment_of_the_cell_muB": 0.0, "highest_filled_and_lowest_empty_level_on_the_mesh_from_the_vacuum_eV": [-2.61, -0.99]}}, "free_atom's_unpaired_electrons": {"r²SCAN+rVV10": 4.0, "PBEsol": 4.0, "rev-vdW-DF2": 4.0, "HSE06+D3(BJ)": 4.0}, "bulk_metal_cohesive_energy_eV": {"r²SCAN+rVV10": 6.67, "PBEsol": 7.77, "rev-vdW-DF2": 7.16}, "clean_slab_in_r²SCAN+rVV10": {"band_edges_from_the_vacuum_on_a_2x2_mesh_through_Gamma_eV": [-4.8, -0.71]}, "notes_on_the_results": {"doubts": ["Under the lone adatom, a slab atom over 4.5 Å away moved by 1.1 Å, so its energy may include a change of the surface itself.", "Under the heaped cluster, a slab atom over 4.5 Å away moved by 1.0 Å, so its energy may include a change of the surface itself.", "The flat cluster rests on top of the surface's caps, 1.1 Å higher than the foot of the heaped one, which reaches between them, so heaped less flat isn't a preference of shape. Starts at the lone adatom's depth left no lower intact flat one, though a flat one between them may have been missed.", "With 1 and 2 Ru a reacted structure lies lower in r²SCAN+rVV10, so the intact ones that the energies use are only metastable."]}, "run_times": ["relaxations with a learned potential, and not DFT, 6 runs (121 to 122 atoms): 1 to 23 s each on one shared H100.", "search for a cluster's structures on the learned potential PET-MAD-S v1.6.0, 2 runs (121 to 122 atoms): 633 to 1,918 s each on 8 vCPUs (AMD EPYC).", "search for a cluster's structures on the learned potential PET-OMat-S v1.0.0, 2 runs (121 to 122 atoms): 636 to 794 s each on 8 vCPUs (AMD EPYC).", "r²SCAN+rVV10 points of a first look at a cluster, in the DFT code, 12 runs (121 to 122 atoms): 136 to 751 s each on 8 vCPUs (AMD EPYC, Intel Xeon).", "r²SCAN+rVV10 points of a first look at a cluster (first steps chosen on PET-MAD-S v1.6.0, corrected to them), in the DFT code, 12 runs (121 to 122 atoms): 116 to 603 s each on 8 vCPUs (AMD EPYC, Intel Xeon).", "r²SCAN+rVV10 points of a first look at a cluster (first steps chosen on PET-OMat-S v1.0.0, corrected to them), in the DFT code, 7 runs (121 to 122 atoms): 119 to 359 s each on 8 vCPUs (AMD EPYC, Intel Xeon).", "r²SCAN+rVV10 points that relax a cluster, in the DFT code, 7 runs (121 to 122 atoms): 105 to 364 s each on 8 vCPUs (AMD EPYC, Intel Xeon).", "r²SCAN+rVV10 points that relax a cluster (first steps chosen on PET-OMat-S v1.0.0, corrected to them), in the DFT code, 4 runs (121 to 122 atoms): 119 to 412 s each on 8 vCPUs (AMD EPYC, Intel Xeon).", "r²SCAN+rVV10 points that relax a cluster (first steps chosen on PET-MAD-S v1.6.0, corrected to them), in the DFT code, 4 runs (121 to 122 atoms): 29 to 216 s each on 8 vCPUs (AMD EPYC, Intel Xeon).", "r²SCAN+rVV10 points that relax a cluster, with the search for lower states, in the DFT code, 4 runs (121 to 122 atoms): 280 to 1,864 s each on 16 vCPUs (AMD EPYC, Intel Xeon).", "r²SCAN+rVV10 points that relax a cluster, with the search for lower states (first steps chosen on PET-OMat-S v1.0.0, corrected to them), in the DFT code (122 atoms): 713 s on 16 vCPUs (Intel Xeon).", "search for a cluster's structures at the lone adatom's depth, on the learned potential PET-MAD-S v1.6.0, 3 runs (122 atoms): 197 to 373 s each on 16 vCPUs (AMD EPYC, Intel Xeon).", "search for a cluster's structures at the lone adatom's depth, on the learned potential PET-OMat-S v1.0.0, 3 runs (122 atoms): 185 to 449 s each on 16 vCPUs (AMD EPYC, Intel Xeon).", "r²SCAN+rVV10 points that relax a cluster, with the search for lower states (first steps chosen on PET-MAD-S v1.6.0, corrected to them), in the DFT code, 3 runs (121 to 122 atoms): 185 to 1,974 s each on 16 vCPUs (AMD EPYC, Intel Xeon).", "r²SCAN+rVV10 points of a first look at a cluster (first steps chosen on PET-MAD-S v1.6.0, corrected to them), in the DFT code, 6 runs (122 atoms): 24 to 54 s each on one H100.", "r²SCAN+rVV10 points of a first look at a cluster (first steps chosen on PET-OMat-S v1.0.0, corrected to them), in the DFT code, 4 runs (122 atoms): 26 to 48 s each on one H100.", "r²SCAN+rVV10 points that relax a cluster (first steps chosen on PET-OMat-S v1.0.0, corrected to them), in the DFT code (122 atoms): 34 s on one H100.", "r²SCAN+rVV10 points that relax a cluster (first steps chosen on PET-MAD-S v1.6.0, corrected to them), in the DFT code (122 atoms): 33 s on one H100.", "r²SCAN+rVV10 points that relax a cluster, with the search for lower states (first steps chosen on PET-OMat-S v1.0.0, corrected to them), in the DFT code (122 atoms): 55 s on one H100.", "PBEsol points that relax a cluster, with the search for lower states, in the DFT code, 2 runs (122 atoms): 449 to 486 s each on 16 vCPUs (Intel Xeon).", "rev-vdW-DF2 points that relax a cluster, with the search for lower states, in the DFT code, 2 runs (122 atoms): 216 to 280 s each on 16 vCPUs (AMD EPYC).", "HSE06+D3(BJ) single point of a cluster on its slab, with the search for lower states, in the DFT code, 3 runs (121 to 122 atoms): 40 to 117 s each on one H200.", "r²SCAN+rVV10 single points of a cluster lifted off its slab, with the search for lower states, in the DFT code, 2 runs (2 atoms): 121 to 222 s each on 8 vCPUs (AMD EPYC, Intel Xeon).", "r²SCAN+rVV10 relaxation of a clean slab (120 atoms): 208 s on 16 vCPUs (Intel Xeon).", "test of whether clusters break a slab's bonds, on the learned potential PET-MAD-S v1.6.0 (124 atoms): 464 s on 4 vCPUs (AMD EPYC).", "test of whether clusters break a slab's bonds, on the learned potential PET-OMat-S v1.0.0 (124 atoms): 479 s on 4 vCPUs (AMD EPYC).", "drawing of a cluster's random starts, 14 runs (121 to 126 atoms): 1 to 4 s each on 4 vCPUs (AMD EPYC, Intel Xeon).", "PBEsol relaxation of a clean slab, 2 runs (120 atoms): 81 to 234 s each on 16 vCPUs (Intel Xeon).", "PBEsol points that relax a cluster, with the search for lower states (first steps chosen on PET-MAD-S v1.6.0, corrected to them), in the DFT code (121 atoms): 134 s on 16 vCPUs (Intel Xeon).", "rev-vdW-DF2 relaxation of a clean slab, 2 runs (120 atoms): 147 to 148 s each on 16 vCPUs (AMD EPYC, Intel Xeon).", "rev-vdW-DF2 points that relax a cluster, with the search for lower states (first steps chosen on PET-MAD-S v1.6.0, corrected to them), in the DFT code (121 atoms): 239 s on 16 vCPUs (AMD EPYC).", "r²SCAN+rVV10 single point of a clean slab, with the search for lower states, in the DFT code (120 atoms): 169 s on 16 vCPUs (Intel Xeon).", "r²SCAN+rVV10 states of a free atom in the DFT code (1 atoms): 43 s on 8 vCPUs (AMD EPYC).", "r²SCAN+rVV10 relaxation of a bulk metal in the DFT code (2 atoms): 17 s on 8 vCPUs (AMD EPYC).", "r²SCAN+rVV10 single point of a clean slab, for its band edges, in the DFT code (120 atoms): 8 s on one H200.", "PBEsol single point of a clean slab, with the search for lower states, in the DFT code (120 atoms): 57 s on 16 vCPUs (AMD EPYC).", "PBEsol states of a free atom in the DFT code (1 atoms): 14 s on 8 vCPUs (AMD EPYC).", "PBEsol relaxation of a bulk metal in the DFT code (2 atoms): 10 s on 8 vCPUs (AMD EPYC).", "rev-vdW-DF2 single point of a clean slab, with the search for lower states, in the DFT code (120 atoms): 72 s on 16 vCPUs (AMD EPYC).", "rev-vdW-DF2 states of a free atom in the DFT code (1 atoms): 30 s on 8 vCPUs (AMD EPYC).", "rev-vdW-DF2 relaxation of a bulk metal in the DFT code (2 atoms): 11 s on 8 vCPUs (AMD EPYC).", "HSE06+D3(BJ) single point of a clean slab, with the search for lower states, in the DFT code (120 atoms): 41 s on one H200.", "HSE06+D3(BJ) states of a free atom in the DFT code (1 atoms): 48 s on 8 vCPUs (AMD EPYC).", "HSE06+D3(BJ) single point of a clean slab, for its band edges, in the DFT code (120 atoms): 10 s on one H200."]}